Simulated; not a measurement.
{"formula": "Ag3Sb2F18", "space_group": "P2_1/c", "property": "effective masses", "method": {"name": "r²SCAN+rVV10 without spin–orbit coupling or phonons, as the bare bands' conductivity masses, averaged over each edge's carriers at 300 K", "program": "The DFT code and BoltzTraP2 26.3.1"}, "notes": ["The layers lie in the bc plane.", "A carrier's mass is the harmonic mean over directions.", "The distance to the next band is the least at one k-point, among the states within 0.1 eV of the edge.", "Spin–orbit coupling on its heavy atoms can change the masses markedly.", "The moments are held in their order, which a real crystal may have lost at 300 K. Another order, even of nearly the same energy, can halve or double a heavy mass.", "Values are capped at 50 mₑ. A heavier mass is only rough, and the interpolation's noise can make it far too light.", "Coordinates of k are in the reciprocal axes of the conventional cell.", "The remaining notes are on the crystal's structure and ground state.", "Without a U, the gap in r²SCAN+rVV10 of a compound with moments on an open d shell can be several times too narrow.", "r²SCAN+rVV10 can choose the wrong magnetic order, or give one to a crystal that really has none."], "caution": "Some of these results are doubtful; see the notes after them.", "values": {"electron_mass_mₑ": 16, "electron_masses_by_direction_mₑ": {"along b": 9.1, "along c": 14, "normal to the bc plane": "over 50"}, "electron_mass_within_layers_mₑ": 11, "electron_density_of_states_mass_mₑ": 15, "effective_density_of_conduction_states_at_300_K_per_cm3": 1.5e+21, "conduction_bottom_at": "zone-boundary point k = (0, 0.5, 0)", "distance_to_the_next_conduction_band_of_its_spin_eV": 0.28, "hole_mass_mₑ": "over 50", "hole_masses_by_direction_mₑ": {"at 3° from c": "over 50", "along b": "over 50", "at 3° from the normal to the bc plane": "over 50"}, "hole_mass_within_layers_mₑ": "over 50", "hole_density_of_states_mass_mₑ": 19, "effective_density_of_valence_states_at_300_K_per_cm3": 2.1e+21, "valence_top_at": "zone-boundary point k = (0.5, 0.5, −0.5)", "distance_to_the_next_valence_band_of_its_spin_eV": 0.17}, "structure": {"cell": {"a": 8.691, "b": 8.309, "c": 9.967, "beta": 120.62}, "sites": [["Ag", "2a", 0, 0, 0], ["Ag", "4e", 0.1766, 0.1686, 0.3694], ["Sb", "4e", 0.3569, 0.6307, 0.2184], ["F", "4e", 0.1066, 0.2103, 0.6889], ["F", "4e", 0.1443, 0.5215, 0.7437], ["F", "4e", 0.1558, 0.6337, 0.2444], ["F", "4e", 0.1945, 0.1365, 0.9865], ["F", "4e", 0.2116, 0.0222, 0.5435], ["F", "4e", 0.2395, 0.7082, 0.5652], ["F", "4e", 0.4461, 0.0486, 0.8481], ["F", "4e", 0.4646, 0.1159, 0.3338], ["F", "4e", 0.4818, 0.7198, 0.8793]], "relaxed_in": "r²SCAN+rVV10", "starting_structure": "a guess, made by putting other elements into another crystal's structure, and relaxing or resizing it with learned potentials"}, "ground_state": {"method": "r²SCAN+rVV10", "program": "dft", "energy_above_hull_meV_per_atom": 0, "magnetic_order": "antiferromagnetic"}, "notes_on_the_results": {"notes": ["The conduction band comes within 0.02 eV of its bottom at the zone-boundary point k = (0.5, 0.5, −0.5) too.", "Electrons, whose edge lies at the zone-boundary point k = (0, 0.5, 0): 9.11 mₑ along b, 13.5 along c and 4200 normal to the bc plane, with a harmonic mean of 16.3. Within the layers the mass runs from 9.11 mₑ along b to 13.5 along c, with a harmonic mean of 10.9. Their band comes within 0.02 eV of that edge at the zone-boundary point k = (0.5, 0.5, −0.5), where the gap counts as direct. Their density-of-states mass, with all bands and valleys, is 15.1 mₑ. At the edge's own wavevector, the next band of its spin lies 0.36 eV higher. Among the states within 0.1 eV of the edge, that vertical distance falls to about 0.28 eV.", "Holes, whose edge lies at the zone-boundary point k = (0.5, 0.5, −0.5): 80 mₑ at 3° from c, 230 along b and 360 at 3° from the normal to the bc plane, with a harmonic mean of 150. Within the layers the mass runs from 80 mₑ along c to 230 along b, with a harmonic mean of 120. Their density-of-states mass, with all bands and valleys, is 18.9 mₑ. At the edge's own wavevector, the next band of its spin lies 0.22 eV lower. Among the states within 0.1 eV of the edge, that vertical distance falls to about 0.17 eV.", "HSE06 puts the conduction bottom at zone-boundary point k = (0, 0.5, 0.5), so the electrons' masses may differ from these.", "HSE06 puts the valence top at zone-boundary point k = (0, 0.5, 0.5), so the holes' masses may differ from these.", "The gap of these bands, 0.92 eV, is well under HSE06's, 2.47, so their edges may be other states than the real ones, or have other shapes."], "on_the_method": {"known_error": "We have no test on magnets or on bands as narrow as its electrons' and holes', whose masses depend strongly on the functional, and whose real carriers often hop as small polarons."}}, "run_times": {"this_property": ["r²SCAN+rVV10 single point with band energies, 8 runs (46 atoms, 72 k-points, spin-polarised): from 74 s (bands at 1 k-point) to 3.8 min (bands at 160 k-points) on 16 vCPUs (AMD EPYC), summing to 22 min.", "BoltzTraP2, band interpolation and Boltzmann transport (46 atoms, 14 bands, 309 irreducible k-points): 4 s on 4 vCPUs (Intel Xeon).", "Together these used 5.8 vCPU-hours."]}}